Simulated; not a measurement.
{"formula": "LaThNi2", "space_group": "P2_1/m", "property": "orbital make-up of the electronic states", "method": {"name": "r²SCAN, with Löwdin's projections of the states", "program": "our DFT code", "known_error": "In our tests on 61 crystals, our DFT code and VASP agreed within 0.05 eV on a centre and 1 point on a share nine times in ten, but another choice of orbitals often changes a share by 10 to 60% of itself, and typically moves a centre by 0.1 eV, or by 0.3 for an early metal's d and 0.7 for a metal's p."}, "notes": ["Our DFT code projects the states on free atoms' orbitals, made orthogonal by Löwdin's method, and our own script averages over energy, so counts and shares are approximate.", "A shell's centre is the mean energy of the middle 80% of its filled states, over all its element's atoms, and its marks are the means around their 10% and 90% points. Its count includes its share of the bonds, so a formally empty shell has one too.", "Energies are from the Fermi level, and states are counted down to −12 eV, or −17 for La 5d and Th 6d. A shell may have gaps between its marks, so its centre is a mean and needn't be a level. Weight in a distant band can pull a mark far out, and the centre too.", "Densities of states are of both spins, and are converged to about 5%, except beside narrow peaks and in dips. Those at the Fermi level are averaged over about 0.1 eV, so beside a steep edge they take in its tail.", "The rest of the states lies in shells that aren't named, such as most elements' outer s, or in no orbital, as between the atoms. Most metals' empty p shells aren't projected on, so their neighbours' counts and shares take in part of that weight.", "The d shells of La and Th are wide enough to take in part of the neighbours' states, so their weight in the filled states and at the Fermi level can be too high.", "The f shell of La is empty in the free atom, so its count is mixed in from other states, and its weight in the filled states and at the Fermi level depends much on the projection.", "The f shell of Th is empty in the free atom, so its count is mixed in from other states, and its weight in the filled states and at the Fermi level depends much on the projection.", "These states are calculated without spin–orbit coupling, which would split Th 5f and Th 6d."], "values": {"filled_shells": {"La 5d": {"electrons_per_atom": 2.3, "centre_eV": -1.92, "lower_mark_eV": -3.8, "upper_mark_eV": -0.3}, "La 4f": {"electrons_per_atom": 0.2, "centre_eV": -1.51, "lower_mark_eV": -3.0, "upper_mark_eV": -0.2}, "Th 6d": {"electrons_per_atom": 3.1, "centre_eV": -2.39, "lower_mark_eV": -3.9, "upper_mark_eV": -0.4}, "Th 5f": {"electrons_per_atom": 0.6, "centre_eV": -1.82, "lower_mark_eV": -3.1, "upper_mark_eV": -0.3}, "Ni 3d": {"electrons_per_atom": 8.8, "centre_eV": -2.13, "lower_mark_eV": -3.0, "upper_mark_eV": -1.5}}, "states_at_the_fermi_level_per_eV_per_atom": 0.75, "mean_states_per_eV_per_atom_in_ranges_from_the_fermi_level": {"−1.5 to 0 eV": 0.7, "−0.3 to 0 eV": 0.73, "0 to 0.3 eV": 0.75, "0 to 1.5 eV": 1.1}, "shares_at_the_fermi_level_percent": {"Th 6d": 28, "La 5d": 26, "Ni 3d": 18, "Th 5f": 7, "La 4f": 3, "the rest": 19}, "states_at_the_fermi_level_per_eV_per_atom_of_its_element": {"La 5d": 0.78, "La 4f": 0.085, "Th 6d": 0.84, "Th 5f": 0.2, "Ni 3d": 0.27}}, "structure": {"cell": {"a": 5.79, "b": 4.313, "c": 7.461, "beta": 107.65}, "sites": [["La", "2e", 0.2376, 0.25, 0.433], ["Th", "2e", 0.2325, 0.25, 0.9334], ["Ni", "2e", 0.6482, 0.25, 0.2624], ["Ni", "2e", 0.6757, 0.25, 0.8169]], "relaxed_in": "r²SCAN", "starting_structure": "a guess, made by putting other elements into another crystal's structure, and relaxing or resizing it with learned potentials"}, "ground_state": {"method": "r²SCAN", "program": "our DFT code", "energy_above_hull_meV_per_atom": 0, "magnetic_order": "none"}, "notes_on_the_results": {"notes": ["Within 1.5 eV of the Fermi level the density of states, per eV and atom and averaged over about 0.1 eV, is highest (2.08) at the lower end of that range. Within 1.5 eV of the Fermi level it is lowest (0.37) at −1.10 eV."]}, "run_times": {"this_property": ["Our DFT code, r²SCAN single point with density of states (8 atoms, 280 k-points, 1,800-point k-mesh for the density of states): 45 s on 16 vCPUs (Intel Xeon)."]}}